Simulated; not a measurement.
{"material": "P6₃/mmc InGaO₃(0001) on P-3m1 MgAl₂C₂(0001)", "family": "junctions of semiconductors and insulators", "design": {"substrate": "MgAl2C2", "film": "InGaO3", "fit": 1}, "method": "One abrupt interface between two stoichiometric slabs in vacuum, at 0 K, with the film strained to the substrate. Indices are on the axes of each space group's standard setting. Each crystal was relaxed beforehand in r²SCAN+rVV10 in VASP. The learned potential PET-MAD ranked its faces and endings, and with D3 chose the arrangement, and but for magnetic metals and some other magnets set the film's thinning and inner displacements and each slab's far face, which DFT holds as they are. r²SCAN+rVV10 in our DFT code (PAW, 480 eV, dipole correction) relaxed up to 6 Å on each side of the interface, and the same atoms of each slab alone, for up to three pairs of endings. The values are those of the pair with the highest work of separation less the cost of its two cuts, which is the potential's less what the bare slabs gain in DFT. Band edges are those of the unstrained bulk crystals in HSE06, plus any spin–orbit shift from r²SCAN in VASP, lined up by the atoms' potentials in each slab's middle, and followed to the interface along any field there.", "check_against_measurements": {"summary": "The valence offsets were compared with published measurements on 103 pairs, whatever face was measured, and the conduction offsets on 40, many of them derived from measured gaps. They were 0.91 and 0.93 eV off (root mean square). Half of the valence offsets were within 0.38 eV, but 19 missed by over 1 eV, and the worst by 3.9 eV. Sorted afterwards, those with a face that is said to be made neutral by a partly filled plane, or with a warning of a field, did no better than predicting no change, and those with a gap of over 6 eV were about 1.2 eV off. The work and the dipole are unchecked. About a fifth of the library was added after this comparison: most of its magnets, ordered alloys and semimetals, every crystal of over 24 atoms, and those with Pr, Nd or a noble gas.", "properties": {"valence offset": {"bar": "missed, with a mean error in a change of 0.92 eV, against a bar of 0.35 and 1.76 for predicting no change", "least_change_taken_as_resolved": "0.95 eV"}, "conduction offset": {"bar": "missed, with a mean error in a change of 0.70 eV, against a bar of 0.35 and 1.42 for predicting no change", "least_change_taken_as_resolved": "0.95 eV"}}}, "warnings": ["Nothing tests how far the two crystals would react in time, or whether this interface could be grown. Other faces, endings or oxygen contents can give very different values."], "caution": "Some of these results are doubtful; see the notes after them.", "substrate": {"formula": "MgAl2C2", "space_group": "P-3m1", "lattice_lengths_A": [3.366, 3.366, 5.76], "face": "(0001)", "cells_in_the_ending": 1, "outer_planes_before_relaxing": "Al, C at 0.5 Å, Mg at 2.0 Å", "on_the_relaxed_bare_face": "each element's outermost atom lies at a depth of 0.0 Å for Al, 0.4 Å for C and 2.0 Å for Mg", "hse06_gap_eV": 2.53, "r2scan_rvv10_gap_without_spin_orbit_coupling_eV": 2.13, "spin_orbit_coupling_included": false, "bare_ionisation_energy_eV": 4.28, "bare_electron_affinity_eV": 1.75}, "film": {"formula": "InGaO3", "space_group": "P6_3/mmc", "lattice_lengths_A": [3.322, 3.322, 12.027], "face": "(0001)", "cells_in_the_ending": 2, "outer_planes_before_relaxing": "GaO, O₂ at 2.0 Å", "on_the_relaxed_bare_face": "each element's outermost atom lies at a depth of 0.0 Å for O, 0.7 Å for Ga and 3.5 Å for In", "note": "The lattice lengths are the unstrained crystal's, and the bare levels the strained film's.", "hse06_gap_eV": 3.3, "r2scan_rvv10_gap_without_spin_orbit_coupling_eV": 2.19, "spin_orbit_coupling_included": true, "bare_ionisation_energy_eV": 7.82, "bare_electron_affinity_eV": 4.52}, "fit": "2 cells of InGaO₃(0001) on 2 of MgAl₂C₂(0001), with [2-1-10] along [11-20], in 19.6 Å² and 70 atoms; the film is strained by +1.4% and +1.4% in the plane and −1.1% along its normal", "values": {"valence_offset_eV": -3.69, "conduction_offset_eV": -2.92, "work_of_separation_J_per_m2": 1.48, "shortest_distance_across_A": 1.84, "interface_dipole_eV": -0.14, "alignment": "a broken gap (type III), with the lower conduction edge in InGaO₃ and the higher valence edge in MgAl₂C₂"}, "standard_errors": {"valence_offset_eV": 0.2, "conduction_offset_eV": 0.2, "interface_dipole_eV": 0.2}, "definitions": {"valence_offset_eV": "The film's valence edge less the substrate's.", "conduction_offset_eV": "The film's conduction edge less the substrate's.", "work_of_separation_J_per_m2": "The energy to part the interface into two relaxed slabs, with the film still strained.", "shortest_distance_across_A": "The shortest distance between an atom of the substrate and one of the film.", "interface_dipole_eV": "How far joining raises the film's levels against the substrate's, from where a common vacuum level puts them.", "standard_errors": "Rough allowances for tied endings, a field in a slab, charge in r²SCAN's bands or a semimetal's gap on the k-mesh. They aren't statistical, and leave out the method's own error."}, "search": ["the learned potential PET-MAD, with D3's dispersion, relaxed 32 placings, and has a work of separation of 1.76 J/m² for this one", "MgAl₂C₂ ends, before relaxing and in one cell of its face, in Al, C at 0.5 Å, Mg at 2.0 Å", "InGaO₃(0001) is made neutral by a partly filled outer plane, and ends, before relaxing and in 2 cells of its face, in GaO, O₂ at 2.0 Å"], "other_endings": [], "bonding": "shortest distance across 1.84 Å (O–Al, the film's atom first); contacts within 1.17 times their covalent radii and 0.7 Å of both atoms' shortest: O–Al 5.1 per nm² at 1.84 Å", "structure": {"cell_A": [[3.366, 0.0, 0.0], [0.0, 5.83, 0.0], [0.0, 0.0, 56.0]], "symbols": "Al C Mg C Al Al C Mg C Al Al C Mg C Al Al C Mg C Al Al C Mg C Al Al C Mg C Al Al C Mg C Al Al C Mg C Al Ga O O O In In O O Ga O Ga O O O In In O O Ga O Ga O O O In In O O O Ga", "substrate_atoms": 40, "positions_from_the_learned_potential_A": [[1.68, 0.98, 6.97], [3.37, 1.95, 7.4], [0.0, 0.0, 8.99], [1.68, 0.97, 10.54], [3.37, 1.94, 11.0], [1.68, 0.97, 12.73], [0.0, 1.94, 13.2], [0.0, 0.0, 14.75], [1.68, 0.97, 16.31], [0.0, 1.94, 16.77], [1.68, 0.97, 18.49], [0.0, 1.94, 18.96], [0.0, 0.0, 20.51], [1.68, 0.97, 22.07], [0.0, 1.94, 22.53], [1.68, 0.97, 24.28], [0.0, 1.94, 24.7], [0.0, 0.05, 26.32], [1.69, 0.97, 27.8], [0.0, 1.92, 28.42], [3.37, 3.89, 6.97], [1.68, 4.86, 7.4], [1.68, 2.92, 8.99], [0.0, 3.89, 10.54], [1.68, 4.86, 11.0], [0.0, 3.89, 12.73], [1.68, 4.86, 13.2], [1.68, 2.92, 14.75], [0.0, 3.89, 16.31], [1.68, 4.86, 16.77], [0.0, 3.89, 18.49], [1.68, 4.86, 18.96], [1.68, 2.92, 20.51], [0.0, 3.89, 22.07], [1.68, 4.86, 22.53], [3.37, 3.89, 24.3], [1.68, 4.86, 24.69], [1.68, 2.86, 26.35], [0.01, 3.88, 27.81], [1.69, 4.85, 28.23], [0.54, 4.37, 48.35], [2.23, 4.44, 49.03], [2.23, 1.05, 46.46], [0.55, 4.05, 46.56], [0.55, 2.01, 45.52], [2.23, 5.02, 45.39], [0.55, 0.1, 44.4], [2.23, 3.06, 44.47], [0.55, 0.12, 42.49], [0.55, 2.06, 42.49], [2.23, 3.04, 42.49], [2.23, 4.98, 42.49], [0.55, 0.12, 40.54], [2.23, 3.04, 40.54], [0.55, 2.06, 39.52], [2.23, 4.98, 39.52], [2.23, 1.09, 38.49], [0.55, 4.01, 38.49], [2.23, 1.1, 36.54], [0.55, 2.07, 36.54], [0.55, 4.01, 36.54], [2.23, 4.98, 36.54], [2.26, 1.02, 34.61], [0.5, 4.08, 34.51], [0.53, 2.06, 33.78], [2.22, 4.95, 33.47], [0.93, 0.34, 32.33], [2.11, 2.9, 32.52], [3.37, 1.84, 30.27], [1.69, 1.65, 31.1]], "relaxed_positions_A": [[1.68, 0.98, 6.97], [3.37, 1.95, 7.4], [0.0, 0.0, 8.99], [1.68, 0.97, 10.54], [3.37, 1.94, 11.0], [1.68, 0.97, 12.73], [0.0, 1.94, 13.2], [0.0, 0.0, 14.75], [1.68, 0.97, 16.31], [0.0, 1.94, 16.77], [1.68, 0.97, 18.49], [0.0, 1.94, 18.96], [0.0, 0.0, 20.51], [1.68, 0.97, 22.07], [0.0, 1.94, 22.53], [1.68, 0.97, 24.27], [0.0, 1.94, 24.71], [-0.0, 0.04, 26.31], [1.68, 0.97, 27.82], [-0.0, 1.93, 28.44], [3.37, 3.89, 6.97], [1.68, 4.86, 7.4], [1.68, 2.92, 8.99], [0.0, 3.89, 10.54], [1.68, 4.86, 11.0], [0.0, 3.89, 12.73], [1.68, 4.86, 13.2], [1.68, 2.92, 14.75], [0.0, 3.89, 16.31], [1.68, 4.86, 16.77], [0.0, 3.89, 18.49], [1.68, 4.86, 18.96], [1.68, 2.92, 20.51], [0.0, 3.89, 22.07], [1.68, 4.86, 22.53], [3.37, 3.89, 24.29], [1.68, 4.86, 24.7], [1.68, 2.87, 26.34], [-0.0, 3.89, 27.82], [1.68, 4.86, 28.26], [0.55, 4.35, 48.37], [2.23, 4.42, 49.05], [2.24, 1.03, 46.47], [0.56, 4.03, 46.58], [0.56, 1.99, 45.53], [2.24, 5.0, 45.4], [0.56, 0.07, 44.41], [2.24, 3.04, 44.48], [0.56, 0.1, 42.5], [0.56, 2.04, 42.5], [2.24, 3.02, 42.5], [2.24, 4.96, 42.5], [0.56, 0.1, 40.56], [2.24, 3.02, 40.56], [0.56, 2.04, 39.53], [2.24, 4.96, 39.53], [2.24, 1.07, 38.5], [0.56, 3.99, 38.5], [2.24, 1.08, 36.56], [0.56, 2.05, 36.56], [0.56, 3.99, 36.56], [2.24, 4.96, 36.56], [2.26, 1.0, 34.63], [0.53, 4.06, 34.53], [0.53, 2.04, 33.77], [2.24, 4.92, 33.44], [0.96, 0.33, 32.32], [2.12, 2.88, 32.53], [3.36, 1.84, 30.28], [1.68, 1.65, 31.09]], "largest_force_eV_per_A": 0.023}, "notes_on_the_results": {"warnings": ["The slab of InGaO₃ carries a field, by which its levels are put 0.47 eV lower at the interface than in its middle. The values are less sure for that.", "InGaO₃'s bare levels, and so the dipole, are those of its partly filled plane, and may be far from a real surface's. So may the line-up, where the crystals hardly bond.", "In r²SCAN's narrower gaps the two crystals' bands overlap, so charge that passes between them may make the offsets too small.", "The joined cell has rearranged, moving an atom of Ga in InGaO₃ by 1.6 Å, and another search could end elsewhere."]}, "run_times": ["structure search with the learned potential PET-MAD and D3 (70 atoms): 190 s on 16 vCPUs (AMD EPYC).", "r²SCAN+rVV10 potentials and edges of a bulk crystal in our DFT code, 2 runs (5 to 10 atoms): 4 to 6 s each on 16 vCPUs (AMD EPYC).", "HSE06 band edges of a bulk crystal in our DFT code, 2 runs (5 to 10 atoms): 6 to 8 s each on 16 vCPUs (AMD EPYC).", "r²SCAN+rVV10 relaxation of a slab in our DFT code, 3 runs (30 to 70 atoms): 52 to 181 s each on 16 vCPUs (AMD EPYC, Intel Xeon).", "r²SCAN+rVV10 single point of a slab in our DFT code, 3 runs (30 to 70 atoms): 15 to 40 s each on 16 vCPUs (AMD EPYC)."]}